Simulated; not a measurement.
{"material": "I4/mmm OsAl₂(001) on F-43m ZnS(110)", "family": "junctions of semiconductors and insulators", "design": {"substrate": "ZnS", "film": "OsAl2", "fit": 1}, "method": "One abrupt interface between two stoichiometric slabs in vacuum, at 0 K, with the film strained to the substrate. Indices are on the axes of each space group's standard setting. Each crystal was relaxed beforehand in r²SCAN+rVV10 in VASP. The learned potential PET-MAD ranked its faces and endings, and with D3 chose the arrangement, and but for magnetic metals and some other magnets set the film's thinning and inner displacements and each slab's far face, which DFT holds as they are. r²SCAN+rVV10 in our DFT code (PAW, 480 eV, dipole correction) relaxed up to 6 Å on each side of the interface, and the same atoms of each slab alone, for up to three pairs of endings. The values are those of the pair with the highest work of separation less the cost of its two cuts, which is the potential's less what the bare slabs gain in DFT. Band edges are those of the unstrained bulk crystals in HSE06, plus any spin–orbit shift from r²SCAN in VASP, lined up by the atoms' potentials in each slab's middle, and followed to the interface along any field there.", "check_against_measurements": {"summary": "The valence offsets were compared with published measurements on 103 pairs, whatever face was measured, and the conduction offsets on 40, many of them derived from measured gaps. They were 0.91 and 0.93 eV off (root mean square). Half of the valence offsets were within 0.38 eV, but 19 missed by over 1 eV, and the worst by 3.9 eV. Sorted afterwards, those with a face that is said to be made neutral by a partly filled plane, or with a warning of a field, did no better than predicting no change, and those with a gap of over 6 eV were about 1.2 eV off. The work and the dipole are unchecked. About a fifth of the library was added after this comparison: most of its magnets, ordered alloys and semimetals, every crystal of over 24 atoms, and those with Pr, Nd or a noble gas.", "properties": {"valence offset": {"bar": "missed, with a mean error in a change of 0.92 eV, against a bar of 0.35 and 1.76 for predicting no change", "least_change_taken_as_resolved": "0.95 eV"}, "conduction offset": {"bar": "missed, with a mean error in a change of 0.70 eV, against a bar of 0.35 and 1.42 for predicting no change", "least_change_taken_as_resolved": "0.95 eV"}}}, "known_limit": "Our DFT code often warns that a k-mesh, which is shifted off Γ, lacks the crystal's symmetry. For 107 bulk crystals with that warning, the HSE06 gaps were within 0.1 eV of VASP's. Its effect on the slabs is untested.", "warnings": ["Nothing tests how far the two crystals would react in time, or whether this interface could be grown. Other faces, endings or oxygen contents can give very different values."], "caution": "Some of these results are doubtful; see the notes after them.", "substrate": {"formula": "ZnS", "space_group": "F-43m", "lattice_lengths_A": [5.37, 5.37, 5.37], "face": "(110)", "cells_in_the_ending": 1, "outer_planes_before_relaxing": "ZnS, ZnS at 1.9 Å", "on_the_relaxed_bare_face": "each element's outermost atom lies at a depth of 0.0 Å for S and 0.6 Å for Zn", "hse06_gap_eV": 3.4, "r2scan_rvv10_gap_without_spin_orbit_coupling_eV": 2.7, "spin_orbit_coupling_included": true, "bare_ionisation_energy_eV": 6.79, "bare_electron_affinity_eV": 3.39}, "film": {"formula": "OsAl2", "space_group": "I4/mmm", "lattice_lengths_A": [3.149, 3.149, 8.285], "face": "(001)", "cells_in_the_ending": 1, "outer_planes_before_relaxing": "Al, Os at 1.3 Å, Al at 2.7 Å", "on_the_relaxed_bare_face": "each element's outermost atom lies at a depth of 0.0 Å for Al and 1.3 Å for Os", "note": "The lattice lengths are the unstrained crystal's, and the bare levels the strained film's.", "hse06_gap_eV": 1.03, "r2scan_rvv10_gap_without_spin_orbit_coupling_eV": 0.5, "spin_orbit_coupling_included": true, "bare_ionisation_energy_eV": 3.98, "bare_electron_affinity_eV": 2.94}, "fit": "6 cells of OsAl₂(001) on 3 of ZnS(110), with [010] along [1-1-2], in 61.2 Å² and 168 atoms; the film is strained by +4.4% and −1.5% in the plane and −0.7% along its normal", "values": {"valence_offset_eV": 1.36, "conduction_offset_eV": -1.01, "work_of_separation_J_per_m2": 1.22, "shortest_distance_across_A": 2.29, "interface_dipole_eV": -1.46, "alignment": "straddling (type I), with the lower conduction edge in OsAl₂ and the higher valence edge in OsAl₂"}, "standard_errors": {}, "definitions": {"valence_offset_eV": "The film's valence edge less the substrate's.", "conduction_offset_eV": "The film's conduction edge less the substrate's.", "work_of_separation_J_per_m2": "The energy to part the interface into two relaxed slabs, with the film still strained.", "shortest_distance_across_A": "The shortest distance between an atom of the substrate and one of the film.", "interface_dipole_eV": "How far joining raises the film's levels against the substrate's, from where a common vacuum level puts them."}, "search": ["the learned potential PET-MAD, with D3's dispersion, relaxed 32 placings, and has a work of separation of 1.17 J/m² for this one", "ZnS ends, before relaxing and in one cell of its face, in ZnS, ZnS at 1.9 Å", "OsAl₂ ends, before relaxing and in one cell of its face, in Al, Os at 1.3 Å, Al at 2.7 Å"], "other_endings": [], "bonding": "shortest distance across 2.29 Å (Al–S, the film's atom first); contacts within 1.17 times their covalent radii and 0.7 Å of both atoms' shortest: Al–S 6.5 per nm² at 2.29–2.47 Å, Al–Zn 6.5 per nm² at 2.45–2.75 Å, Os–Zn 1.6 per nm² at 2.81 Å", "structure": {"cell_A": [[3.798, 5.37, 0.0], [-7.595, 5.37, 0.0], [0.0, 0.0, 56.0]], "symbols": "Zn S Zn S Zn S Zn S Zn S Zn S Zn S Zn S Zn S Zn S Zn S Zn S Zn S Zn S Zn S Zn S Zn S Zn S Zn S Zn S Zn S Zn S Zn S Zn S Zn S Zn S Zn S Zn S Zn S Zn S Al Os Al Al Os Al Al Os Al Al Os Al Al Os Al Al Os Al Al Os Al Al Os Al Al Os Al Al Os Al Al Os Al Al Os Al Al Os Al Al Os Al Al Os Al Al Os Al Al Os Al Al Os Al Al Os Al Al Os Al Al Os Al Al Os Al Al Os Al Al Os Al Al Os Al Al Os Al Al Os Al Al Os Al Al Os Al Al Os Al Al Os Al Al Os Al Al Os Al Al Os Al Al Os Al Al Os Al", "substrate_atoms": 60, "positions_from_the_learned_potential_A": [[-1.9, 8.44, 7.34], [-3.8, 4.12, 6.77], [-3.8, 5.37, 8.71], [-1.9, 6.71, 8.81], [-1.9, 8.07, 10.72], [-3.8, 9.42, 10.67], [-3.8, 5.37, 12.59], [-1.9, 6.71, 12.59], [-1.9, 8.06, 14.49], [-3.8, 4.03, 14.49], [-3.8, 5.37, 16.39], [-1.9, 6.71, 16.39], [-1.9, 8.06, 18.28], [-3.8, 9.4, 18.28], [-3.79, 5.44, 20.11], [-1.86, 6.71, 20.15], [-1.82, 8.2, 21.91], [-3.83, 9.34, 22.02], [-3.54, 5.33, 23.81], [-1.74, 6.95, 23.82], [1.9, 3.07, 7.34], [-3.8, 9.49, 6.77], [-3.8, 10.74, 8.71], [-5.7, 6.71, 8.81], [1.9, 2.7, 10.72], [0.0, 4.05, 10.67], [-3.8, 10.74, 12.59], [-5.7, 6.71, 12.59], [1.9, 2.69, 14.49], [-3.8, 9.4, 14.49], [0.0, 0.0, 16.39], [-5.7, 6.71, 16.39], [-5.7, 8.06, 18.28], [0.0, 4.03, 18.28], [-3.8, 10.73, 20.17], [-5.72, 6.73, 20.2], [1.84, 2.69, 22.14], [-0.03, 4.05, 22.32], [-3.72, 10.48, 24.02], [-5.59, 6.44, 23.81], [-1.9, 3.07, 7.34], [-0.0, 4.12, 6.77], [0.0, 5.37, 8.71], [-1.9, 1.34, 8.81], [-1.9, 2.7, 10.72], [-3.8, 4.05, 10.67], [-0.0, 5.37, 12.59], [1.9, 6.71, 12.59], [-1.9, 2.69, 14.49], [-0.0, 4.03, 14.49], [-0.0, 5.37, 16.39], [1.9, 6.71, 16.39], [-1.9, 2.69, 18.28], [-3.8, 4.03, 18.28], [-0.01, 5.31, 20.27], [1.89, 6.67, 20.18], [-1.85, 2.6, 22.07], [-3.67, 4.03, 21.93], [-0.83, 4.9, 24.47], [-1.6, 1.41, 24.1], [-5.36, 4.1, 49.23], [-3.15, 4.54, 47.94], [-5.36, 4.1, 46.62], [-3.15, 4.54, 45.18], [-5.36, 4.1, 43.88], [-3.15, 4.54, 42.54], [-5.36, 4.1, 41.1], [-3.15, 4.54, 39.76], [-5.36, 4.1, 38.43], [-3.15, 4.54, 36.99], [-5.36, 4.1, 35.65], [-3.15, 4.54, 34.31], [-5.36, 4.1, 32.87], [-3.15, 4.54, 31.54], [-5.36, 4.09, 30.21], [-3.11, 4.55, 28.74], [-5.37, 4.11, 27.53], [-3.22, 4.46, 26.09], [-2.83, 2.31, 49.23], [-0.62, 2.75, 47.94], [-2.83, 2.31, 46.62], [-0.62, 2.75, 45.18], [-2.83, 2.31, 43.88], [-0.62, 2.75, 42.54], [-2.83, 2.31, 41.1], [-0.61, 2.75, 39.76], [-2.83, 2.31, 38.43], [-0.62, 2.75, 36.99], [-2.83, 2.31, 35.65], [-0.62, 2.75, 34.31], [-2.83, 2.31, 32.87], [-0.61, 2.75, 31.54], [-2.83, 2.31, 30.21], [-0.62, 2.78, 28.73], [-2.85, 2.3, 27.54], [-0.71, 2.58, 26.05], [-0.3, 0.52, 49.23], [-5.68, 6.33, 47.94], [-0.3, 0.52, 46.62], [-5.68, 6.33, 45.18], [-0.3, 0.52, 43.88], [-5.68, 6.33, 42.54], [-0.3, 0.52, 41.1], [-5.68, 6.33, 39.76], [-0.3, 0.52, 38.43], [-5.68, 6.33, 36.99], [-0.3, 0.52, 35.65], [-5.68, 6.33, 34.31], [-0.3, 0.52, 32.87], [-5.68, 6.33, 31.54], [-0.3, 0.52, 30.22], [-5.67, 6.36, 28.79], [-0.27, 0.51, 27.54], [-5.61, 6.41, 26.11], [-3.46, 6.78, 49.23], [-1.25, 7.23, 47.94], [-3.46, 6.78, 46.62], [-1.25, 7.23, 45.18], [-3.46, 6.78, 43.88], [-1.25, 7.23, 42.54], [-3.46, 6.78, 41.1], [-1.25, 7.23, 39.76], [-3.46, 6.78, 38.43], [-1.25, 7.23, 36.99], [-3.46, 6.78, 35.65], [-1.25, 7.23, 34.31], [-3.46, 6.78, 32.87], [-1.25, 7.23, 31.54], [-3.45, 6.77, 30.22], [-1.25, 7.19, 28.74], [-3.46, 6.78, 27.54], [-1.34, 7.34, 26.07], [-0.93, 4.99, 49.23], [1.28, 5.44, 47.94], [-0.93, 4.99, 46.62], [1.28, 5.44, 45.18], [-0.93, 4.99, 43.88], [1.28, 5.44, 42.54], [-0.93, 4.99, 41.1], [1.28, 5.44, 39.76], [-0.93, 4.99, 38.43], [1.28, 5.44, 36.99], [-0.93, 4.99, 35.65], [1.28, 5.44, 34.31], [-0.93, 4.99, 32.87], [1.28, 5.44, 31.54], [-0.93, 4.99, 30.24], [1.26, 5.43, 28.74], [-0.89, 4.97, 27.26], [1.41, 5.55, 26.07], [1.6, 3.2, 49.23], [-3.78, 9.02, 47.94], [1.6, 3.2, 46.62], [-3.78, 9.02, 45.18], [1.6, 3.2, 43.88], [-3.78, 9.02, 42.54], [1.6, 3.2, 41.1], [-3.78, 9.02, 39.76], [1.6, 3.2, 38.43], [-3.78, 9.02, 36.99], [1.6, 3.2, 35.65], [-3.78, 9.02, 34.31], [1.6, 3.2, 32.87], [-3.78, 9.02, 31.54], [1.59, 3.21, 30.22], [-3.79, 9.0, 28.78], [1.59, 3.21, 27.5], [-3.79, 9.01, 26.12]], "relaxed_positions_A": [[-1.9, 8.44, 7.34], [-3.8, 4.12, 6.77], [-3.8, 5.37, 8.71], [-1.9, 6.71, 8.81], [-1.9, 8.07, 10.72], [-3.8, 9.42, 10.67], [-3.8, 5.37, 12.59], [-1.9, 6.71, 12.59], [-1.9, 8.06, 14.49], [-3.8, 4.03, 14.49], [-3.8, 5.37, 16.39], [-1.9, 6.71, 16.39], [-1.9, 8.06, 18.28], [-3.8, 9.4, 18.28], [-3.8, 5.46, 20.1], [-1.86, 6.71, 20.15], [-1.83, 8.19, 21.92], [-3.82, 9.35, 22.03], [-3.52, 5.27, 23.8], [-1.69, 6.99, 23.86], [1.9, 3.07, 7.34], [-3.8, 9.49, 6.77], [-3.8, 10.74, 8.71], [-5.7, 6.71, 8.81], [1.9, 2.7, 10.72], [0.0, 4.05, 10.67], [-3.8, 10.74, 12.59], [-5.7, 6.71, 12.59], [1.9, 2.69, 14.49], [-3.8, 9.4, 14.49], [0.0, 0.0, 16.39], [-5.7, 6.71, 16.39], [-5.7, 8.06, 18.28], [0.0, 4.03, 18.28], [-3.8, 10.74, 20.17], [-5.72, 6.75, 20.2], [1.84, 2.7, 22.14], [-0.04, 4.06, 22.33], [-3.68, 10.5, 24.03], [-5.54, 6.45, 23.82], [-1.9, 3.07, 7.34], [-0.0, 4.12, 6.77], [0.0, 5.37, 8.71], [-1.9, 1.34, 8.81], [-1.9, 2.7, 10.72], [-3.8, 4.05, 10.67], [0.0, 5.37, 12.59], [1.9, 6.71, 12.59], [-1.9, 2.69, 14.49], [0.0, 4.03, 14.49], [0.0, 5.37, 16.39], [1.9, 6.71, 16.39], [-1.9, 2.69, 18.28], [-3.8, 4.03, 18.28], [-0.01, 5.3, 20.29], [1.89, 6.66, 20.18], [-1.85, 2.61, 22.07], [-3.68, 4.02, 21.88], [-1.02, 4.85, 24.51], [-1.57, 1.41, 24.13], [-5.36, 4.09, 49.26], [-3.14, 4.54, 47.97], [-5.36, 4.09, 46.65], [-3.14, 4.54, 45.21], [-5.36, 4.09, 43.91], [-3.14, 4.54, 42.57], [-5.36, 4.09, 41.13], [-3.14, 4.54, 39.79], [-5.36, 4.09, 38.46], [-3.14, 4.54, 37.02], [-5.36, 4.09, 35.68], [-3.14, 4.54, 34.34], [-5.36, 4.09, 32.9], [-3.14, 4.54, 31.57], [-5.35, 4.09, 30.22], [-3.11, 4.56, 28.76], [-5.36, 4.11, 27.56], [-3.2, 4.43, 26.08], [-2.83, 2.3, 49.26], [-0.61, 2.75, 47.97], [-2.83, 2.3, 46.65], [-0.61, 2.75, 45.21], [-2.83, 2.3, 43.91], [-0.61, 2.75, 42.57], [-2.83, 2.3, 41.13], [-0.61, 2.75, 39.79], [-2.83, 2.3, 38.46], [-0.61, 2.75, 37.02], [-2.83, 2.3, 35.68], [-0.61, 2.75, 34.34], [-2.83, 2.3, 32.9], [-0.61, 2.75, 31.57], [-2.83, 2.31, 30.22], [-0.62, 2.78, 28.76], [-2.85, 2.3, 27.57], [-0.73, 2.61, 26.08], [-0.3, 0.51, 49.26], [-5.68, 6.33, 47.97], [-0.3, 0.51, 46.65], [-5.68, 6.33, 45.21], [-0.3, 0.51, 43.91], [-5.68, 6.33, 42.57], [-0.3, 0.51, 41.13], [-5.68, 6.33, 39.79], [-0.3, 0.51, 38.46], [-5.68, 6.33, 37.02], [-0.3, 0.51, 35.68], [-5.68, 6.33, 34.34], [-0.3, 0.51, 32.9], [-5.68, 6.33, 31.57], [-0.3, 0.52, 30.23], [-5.66, 6.35, 28.8], [-0.27, 0.51, 27.55], [-5.59, 6.39, 26.12], [-3.46, 6.78, 49.26], [-1.25, 7.23, 47.97], [-3.46, 6.78, 46.65], [-1.25, 7.23, 45.21], [-3.46, 6.78, 43.91], [-1.25, 7.23, 42.57], [-3.46, 6.78, 41.13], [-1.24, 7.23, 39.79], [-3.46, 6.78, 38.46], [-1.25, 7.23, 37.02], [-3.46, 6.78, 35.68], [-1.25, 7.23, 34.34], [-3.46, 6.78, 32.9], [-1.24, 7.23, 31.57], [-3.45, 6.77, 30.23], [-1.25, 7.18, 28.78], [-3.46, 6.79, 27.55], [-1.29, 7.33, 26.09], [-0.93, 4.99, 49.26], [1.29, 5.44, 47.97], [-0.93, 4.99, 46.65], [1.29, 5.44, 45.21], [-0.93, 4.99, 43.91], [1.29, 5.44, 42.57], [-0.93, 4.99, 41.13], [1.29, 5.44, 39.79], [-0.93, 4.99, 38.46], [1.29, 5.44, 37.02], [-0.93, 4.99, 35.68], [1.29, 5.44, 34.34], [-0.93, 4.99, 32.9], [1.29, 5.44, 31.57], [-0.93, 4.98, 30.25], [1.26, 5.42, 28.76], [-0.9, 4.97, 27.32], [1.36, 5.55, 26.08], [1.6, 3.2, 49.26], [-3.78, 9.02, 47.97], [1.6, 3.2, 46.65], [-3.78, 9.02, 45.21], [1.6, 3.2, 43.91], [-3.78, 9.02, 42.57], [1.6, 3.2, 41.13], [-3.78, 9.02, 39.79], [1.6, 3.2, 38.46], [-3.78, 9.02, 37.02], [1.6, 3.2, 35.68], [-3.78, 9.02, 34.34], [1.6, 3.2, 32.9], [-3.78, 9.02, 31.57], [1.59, 3.2, 30.23], [-3.79, 9.01, 28.8], [1.6, 3.2, 27.51], [-3.76, 9.01, 26.14]], "largest_force_eV_per_A": 0.024}, "notes_on_the_results": {"warnings": ["Alone, the slab of OsAl₂ has states deep in its gap, as a face that isn't fully reconstructed does. Its bare levels, the dipole and the work may therefore be far from a real surface's, and so may the line-up where the crystals hardly bond.", "The joined cell has next to no gap in r²SCAN, so the offsets depend on how the states there are filled.", "The joined cell has rearranged, moving an atom of Zn in ZnS by 1.3 Å, and another search could end elsewhere."]}, "run_times": ["structure search with the learned potential PET-MAD and D3 (168 atoms): 141 s on 16 vCPUs (AMD EPYC).", "r²SCAN+rVV10 potentials and edges of a bulk crystal in our DFT code, 2 runs (2 to 3 atoms): 3 to 4 s each on 16 vCPUs (AMD EPYC).", "HSE06 band edges of a bulk crystal in our DFT code, 2 runs (2 to 3 atoms): 5 to 9 s each on 16 vCPUs (AMD EPYC, Intel Xeon).", "r²SCAN+rVV10 relaxation of a slab in our DFT code, 3 runs (60 to 168 atoms): 57 to 752 s each on 16 vCPUs (Intel Xeon).", "r²SCAN+rVV10 single point of a slab in our DFT code, 3 runs (60 to 168 atoms): 31 to 174 s each on 16 vCPUs (Intel Xeon)."]}